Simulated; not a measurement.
{"material": "Pm-3n W(110) on F-43m ZnTe(110)", "family": "metals on semiconductors and insulators", "design": {"substrate": "ZnTe", "film": "W Pm-3n", "fit": 1}, "method": "One abrupt interface between two stoichiometric slabs in vacuum, at 0 K, with the film strained to the substrate. Indices are on the axes of each space group's standard setting. Each crystal was relaxed beforehand in r²SCAN+rVV10 in VASP. The learned potential PET-MAD ranked its faces and endings, and with D3 chose the arrangement, and but for magnetic metals and some other magnets set the film's thinning and inner displacements and each slab's far face, which DFT holds as they are. r²SCAN+rVV10 in our DFT code (PAW, 480 eV, dipole correction) relaxed up to 6 Å on each side of the interface, and the same atoms of each slab alone, for up to three pairs of endings. The values are those of the pair with the highest work of separation less the cost of its two cuts, which is the potential's less what the bare slabs gain in DFT. Band edges are those of the unstrained bulk crystals in HSE06, plus any spin–orbit shift from r²SCAN in VASP, lined up by the atoms' potentials in each slab's middle, and followed to the interface along any field there.", "check_against_measurements": {"summary": "The barriers were compared with published measurements on 249 pairs, whatever face was measured and with a pair's two barriers related by its measured gap, and were 0.45 eV off for electrons and 0.53 for holes (root mean square), with the largest misses on wide gaps. Their differences between two substrates under one metal beat predicting none, though for electrons only narrowly without the gaps of over 5 eV, but those between two metals on one substrate didn't: they were 0.44 eV off against 0.38, though 70% of those measured at 0.2 eV or more had the right sign. The works were compared with those of 62 pairs, mostly from liquid drops on ceramics or glass and then raised by 28% (the median by which the solid metals' calculated surface energies exceed their liquids' measured surface tensions), and were 0.76 J/m² too high on average, most of all on nitrides, SiC and diamond, and their differences were worse than predicting none (1.04 against 0.54 J/m²). The dipole is unchecked. Where two metals' barriers were calculated to differ by 0.65 eV or more, the measured difference was typically a third of that, so a ranking of metals is the calculation's, and may not hold in real contacts. The 25 electron barriers that were calculated at 0.6 eV or less, with 1.5 eV or more for holes, were 0.5 eV too low on average. About a fifth of the library was added after this comparison: most of its magnets, ordered alloys and semimetals, every crystal of over 24 atoms, and those with Pr, Nd or a noble gas. Eleven electron barriers with those metals, seven of them Cr's, were then 0.77 eV off, or 0.43 without Cr on BN, which was 2.2 eV too low. Three more were stopped unfinished.", "properties": {"electron barrier": {"bar": "missed, with an error in a change of substrate of 0.63 eV, against a bar of 0.40 and 1.31 for predicting no change", "least_change_taken_as_resolved": "0.65 eV"}, "hole barrier": {"bar": "missed, with an error in a change of substrate of 0.80 eV, against a bar of 0.40 and 1.71 for predicting no change", "least_change_taken_as_resolved": "0.8 eV"}}, "failed": {"a barrier's change between two metals on one substrate": "an error of 0.44 eV, against a bar of 0.40 and 0.38 for predicting no change", "work of separation": "an error in a change of 1.04 J/m², against a bar of 0.45 and 0.54 for predicting no change"}}, "known_limit": "Against measurements of liquid metals on crystals with a gap, this method's works of separation did worse than predicting no change. They are those of ideal, clean faces, and can be many times the measured ones, above all on diamond, SiC and nitrides. Our DFT code often warns that a k-mesh, which is shifted off Γ, lacks the crystal's symmetry. For 107 bulk crystals with that warning, the HSE06 gaps were within 0.1 eV of VASP's. Its effect on the slabs is untested.", "warnings": ["Nothing tests how far the two crystals would react in time, or whether this interface could be grown. Other faces, endings or oxygen contents can give very different values."], "caution": "Some of these results are doubtful; see the notes after them.", "substrate": {"formula": "ZnTe", "space_group": "F-43m", "lattice_lengths_A": [6.085, 6.085, 6.085], "face": "(110)", "cells_in_the_ending": 1, "outer_planes_before_relaxing": "ZnTe, ZnTe at 2.2 Å", "on_the_relaxed_bare_face": "each element's outermost atom lies at a depth of 0.0 Å for Te and 0.7 Å for Zn", "hse06_gap_eV": 2.03, "r2scan_rvv10_gap_without_spin_orbit_coupling_eV": 1.83, "spin_orbit_coupling_included": true, "bare_ionisation_energy_eV": 5.37, "bare_electron_affinity_eV": 3.34}, "film": {"formula": "W", "space_group": "Pm-3n", "lattice_lengths_A": [5.037, 5.037, 5.037], "face": "(110)", "cells_in_the_ending": 1, "outer_planes_before_relaxing": "W₂, W₂ at 0.9 Å, W₂ at 1.8 Å, W₂ at 2.7 Å", "note": "The lattice lengths are the unstrained crystal's, and the bare levels the strained film's.", "bare_work_function_eV": 4.81}, "fit": "3 cells of W(110) on 4 of ZnTe(110), with [1-11] along [1-10], in 104.7 Å² and 168 atoms; the film is strained by −1.4% and −1.4% in the plane and +1.3% along its normal", "values": {"electron_barrier_eV": 1.06, "hole_barrier_eV": 0.97, "work_of_separation_J_per_m2": 2.06, "shortest_distance_across_A": 2.58, "interface_dipole_eV": 0.41}, "standard_errors": {"work_of_separation_J_per_m2": 0.07, "electron_barrier_eV": 0.03, "hole_barrier_eV": 0.03, "interface_dipole_eV": 0.32, "shortest_distance_across_A": 0.02}, "definitions": {"electron_barrier_eV": "The substrate's conduction edge less the Fermi level.", "hole_barrier_eV": "The Fermi level less the substrate's valence edge.", "work_of_separation_J_per_m2": "The energy to part the interface into two relaxed slabs, with the film still strained.", "shortest_distance_across_A": "The shortest distance between an atom of the substrate and one of the film.", "interface_dipole_eV": "How far joining raises the film's levels against the substrate's, from where a common vacuum level puts them.", "standard_errors": "Rough allowances for tied endings, a field in a slab, charge in r²SCAN's bands or a semimetal's gap on the k-mesh. They aren't statistical, and leave out the method's own error."}, "search": ["the learned potential PET-MAD, with D3's dispersion, relaxed 30 placings of 2 pairs of endings, and has a work of separation of 2.06 J/m² for this one", "ZnTe ends, before relaxing and in one cell of its face, in ZnTe, ZnTe at 2.2 Å", "W ends, before relaxing and in one cell of its face, in W₂, W₂ at 0.9 Å, W₂ at 1.8 Å, W₂ at 2.7 Å"], "other_endings": ["in the same DFT with W ending in W, W₂ at 0.9 Å, W₂ at 1.8 Å, W₂ at 2.7 Å (the cut goes through a plane of W₂, and leaves it partly filled, with W), which ranks 0.05 J/m² behind: electron barrier 1.01 eV, hole barrier 1.02 eV, dipole −0.23 eV and work of separation 2.21 J/m², with a bare work function of 4.11 eV for W and W–Zn nearest across (its joined cell's furthest atom, of Zn, moved 2.75 Å; less sure, for a rearranged joined cell and the start of a reaction or of mixing)", "another pair of endings ties with the first, in this ranking or in the potential's alone, so its values could have come first"], "bonding": "shortest distance across 2.58 Å (W–Zn, the film's atom first); contacts within 1.17 times their covalent radii and 0.7 Å of both atoms' shortest: W–Zn 14.3 per nm² at 2.58–3.07 Å, W–Te 10.5 per nm² at 2.69–2.95 Å", "structure": {"cell_A": [[8.606, 0.0, 0.0], [0.0, 12.171, 0.0], [0.0, 0.0, 46.08]], "symbols": "Zn Te Zn Te Zn Te Zn Te Zn Te Zn Te Zn Te Zn Te Zn Te Zn Te Zn Te Zn Te Zn Te Zn Te Zn Te Zn Te Zn Te Zn Te Zn Te Zn Te Zn Te Zn Te Zn Te Zn Te Zn Te Zn Te Zn Te Zn Te Zn Te Zn Te Zn Te Zn Te Zn Te Zn Te Zn Te Zn Te W W W W W W W W W W W W W W W W W W W W W W W W W W W W W W W W W W W W W W W W W W W W W W W W W W W W W W W W W W W W W W W W W W W W W W W W W W W W W W W W W W W W W W W W W W W W W W W W", "substrate_atoms": 72, "positions_from_the_learned_potential_A": [[8.6, 11.7, 7.58], [2.15, 4.4, 6.85], [2.15, 3.06, 9.11], [8.6, 1.53, 9.22], [0.0, 6.07, 11.36], [2.15, 4.55, 11.32], [2.15, 3.04, 13.49], [0.0, 1.52, 13.49], [0.0, 0.0, 15.64], [2.15, 4.56, 15.64], [2.15, 3.04, 17.79], [0.0, 1.52, 17.79], [8.59, 0.07, 19.99], [2.2, 4.46, 20.0], [2.17, 2.98, 22.22], [8.59, 1.49, 22.31], [7.92, 1.77, 25.02], [1.86, 4.68, 24.24], [8.6, 5.62, 7.58], [2.15, 10.49, 6.85], [2.15, 9.14, 9.11], [8.6, 7.61, 9.22], [0.0, 12.16, 11.36], [2.15, 10.63, 11.32], [2.15, 9.13, 13.49], [0.0, 7.61, 13.49], [0.0, 6.09, 15.64], [2.15, 10.65, 15.64], [2.15, 9.13, 17.79], [0.0, 7.61, 17.79], [0.09, 5.98, 19.83], [2.12, 10.71, 19.92], [2.14, 9.19, 22.03], [0.05, 7.61, 21.89], [8.35, 6.6, 24.25], [2.4, 10.89, 24.1], [4.3, 11.7, 7.58], [6.45, 4.4, 6.85], [6.45, 3.06, 9.11], [4.3, 1.53, 9.22], [4.3, 6.07, 11.36], [6.45, 4.55, 11.32], [6.45, 3.04, 13.49], [4.3, 1.52, 13.49], [4.3, 0.0, 15.64], [6.45, 4.56, 15.64], [6.45, 3.04, 17.79], [4.3, 1.52, 17.79], [4.24, 0.1, 20.02], [6.47, 4.58, 19.9], [6.41, 2.82, 21.78], [4.31, 1.39, 22.35], [5.3, 0.03, 24.96], [6.03, 4.21, 24.12], [4.3, 5.62, 7.58], [6.45, 10.49, 6.85], [6.45, 9.14, 9.11], [4.3, 7.61, 9.22], [4.3, 12.16, 11.36], [6.45, 10.63, 11.32], [6.45, 9.13, 13.49], [4.3, 7.61, 13.49], [4.3, 6.09, 15.64], [6.45, 10.65, 15.64], [6.45, 9.13, 17.79], [4.3, 7.61, 17.79], [4.29, 6.02, 19.87], [6.41, 10.79, 19.85], [6.49, 9.08, 21.74], [4.3, 7.68, 21.96], [5.06, 7.07, 24.32], [7.18, 10.35, 24.05], [5.3, 11.27, 39.23], [6.73, 1.13, 39.23], [8.22, 10.72, 38.54], [8.11, 7.75, 38.54], [6.04, 9.22, 37.72], [4.55, 1.15, 37.72], [6.76, 11.75, 36.73], [3.83, 10.78, 36.73], [8.16, 9.23, 35.85], [0.99, 11.26, 35.85], [5.29, 0.62, 34.96], [5.3, 9.74, 34.96], [3.14, 11.26, 34.05], [7.44, 11.27, 34.05], [0.99, 9.75, 33.16], [6.74, 8.73, 33.16], [5.29, 11.26, 32.25], [6.73, 1.12, 32.25], [8.17, 10.75, 31.34], [8.16, 7.72, 31.34], [6.01, 9.25, 30.47], [4.58, 1.13, 30.44], [6.74, 11.78, 29.51], [3.85, 10.77, 29.54], [8.15, 9.24, 28.67], [0.99, 11.26, 28.66], [5.26, 0.64, 27.72], [5.36, 9.71, 27.81], [3.35, 11.09, 26.74], [7.37, 11.36, 26.71], [0.79, 9.85, 26.09], [6.88, 8.55, 26.12], [8.17, 3.15, 39.23], [0.99, 5.19, 39.23], [2.48, 2.61, 38.54], [2.38, 11.8, 38.54], [0.31, 1.1, 37.72], [7.42, 5.2, 37.72], [1.03, 3.63, 36.73], [6.7, 2.67, 36.73], [2.43, 1.12, 35.85], [3.86, 3.15, 35.85], [8.16, 4.67, 34.96], [8.16, 1.63, 34.96], [6.01, 3.15, 34.05], [1.71, 3.15, 34.05], [3.86, 1.63, 33.16], [1.0, 0.61, 33.16], [8.16, 3.15, 32.25], [0.99, 5.18, 32.25], [2.43, 2.64, 31.34], [2.42, 11.77, 31.34], [0.27, 1.12, 30.44], [7.45, 5.17, 30.46], [1.02, 3.63, 29.52], [6.72, 2.64, 29.51], [2.43, 1.11, 28.65], [3.85, 3.16, 28.62], [8.13, 4.7, 27.82], [8.21, 1.61, 27.73], [6.13, 3.12, 26.7], [1.55, 3.29, 26.65], [3.65, 1.88, 26.15], [1.38, 0.46, 26.16], [2.43, 7.21, 39.23], [3.86, 9.24, 39.23], [5.35, 6.66, 38.54], [5.24, 3.69, 38.54], [3.17, 5.16, 37.72], [1.68, 9.26, 37.72], [3.89, 7.69, 36.73], [0.96, 6.72, 36.73], [5.29, 5.18, 35.85], [6.73, 7.21, 35.85], [2.42, 8.73, 34.96], [2.43, 5.68, 34.96], [0.27, 7.21, 34.05], [4.58, 7.21, 34.05], [6.72, 5.69, 33.16], [3.87, 4.67, 33.16], [2.43, 7.21, 32.25], [3.86, 9.24, 32.25], [5.3, 6.7, 31.34], [5.29, 3.66, 31.34], [3.15, 5.18, 30.46], [1.7, 9.25, 30.46], [3.86, 7.72, 29.57], [0.98, 6.71, 29.56], [5.29, 5.17, 28.68], [6.73, 7.21, 28.72], [2.37, 8.76, 27.8], [2.45, 5.66, 27.82], [0.39, 7.14, 26.8], [4.42, 7.3, 26.84], [6.57, 5.89, 26.19], [4.0, 4.64, 26.04]], "relaxed_positions_A": [[8.6, 11.7, 7.58], [2.15, 4.4, 6.85], [2.15, 3.06, 9.11], [8.6, 1.53, 9.22], [0.0, 6.07, 11.36], [2.15, 4.55, 11.32], [2.15, 3.04, 13.49], [0.0, 1.52, 13.49], [0.0, 0.0, 15.64], [2.15, 4.56, 15.64], [2.15, 3.04, 17.79], [0.0, 1.52, 17.79], [8.6, 0.06, 20.01], [2.19, 4.45, 20.01], [2.19, 2.9, 22.23], [8.58, 1.44, 22.31], [8.15, 2.14, 25.1], [1.78, 4.55, 24.28], [8.6, 5.62, 7.58], [2.15, 10.49, 6.85], [2.15, 9.14, 9.11], [8.6, 7.61, 9.22], [0.0, 12.16, 11.36], [2.15, 10.63, 11.32], [2.15, 9.13, 13.49], [0.0, 7.61, 13.49], [0.0, 6.09, 15.64], [2.15, 10.65, 15.64], [2.15, 9.13, 17.79], [0.0, 7.61, 17.79], [0.08, 5.99, 19.87], [2.13, 10.7, 19.91], [2.15, 9.19, 22.05], [0.04, 7.63, 21.93], [8.41, 6.82, 24.37], [2.4, 10.87, 24.18], [4.3, 11.7, 7.58], [6.45, 4.4, 6.85], [6.45, 3.06, 9.11], [4.3, 1.53, 9.22], [4.3, 6.07, 11.36], [6.45, 4.55, 11.32], [6.45, 3.04, 13.49], [4.3, 1.52, 13.49], [4.3, 0.0, 15.64], [6.45, 4.56, 15.64], [6.45, 3.04, 17.79], [4.3, 1.52, 17.79], [4.25, 0.09, 20.01], [6.46, 4.58, 19.91], [6.41, 2.75, 21.75], [4.32, 1.32, 22.32], [5.83, 0.64, 25.24], [5.99, 4.2, 24.1], [4.3, 5.62, 7.58], [6.45, 10.49, 6.85], [6.45, 9.14, 9.11], [4.3, 7.61, 9.22], [4.3, 12.16, 11.36], [6.45, 10.63, 11.32], [6.45, 9.13, 13.49], [4.3, 7.61, 13.49], [4.3, 6.09, 15.64], [6.45, 10.65, 15.64], [6.45, 9.13, 17.79], [4.3, 7.61, 17.79], [4.26, 6.03, 19.91], [6.43, 10.76, 19.85], [6.48, 9.08, 21.79], [4.3, 7.67, 22.01], [4.88, 6.93, 24.39], [7.17, 10.32, 24.18], [5.23, 11.15, 39.31], [6.66, 1.01, 39.31], [8.14, 10.6, 38.62], [8.04, 7.63, 38.62], [5.97, 9.1, 37.81], [4.47, 1.03, 37.8], [6.69, 11.63, 36.81], [3.76, 10.66, 36.81], [8.09, 9.12, 35.93], [0.91, 11.15, 35.93], [5.22, 0.5, 35.04], [5.22, 9.62, 35.04], [3.07, 11.15, 34.14], [7.37, 11.15, 34.13], [0.91, 9.63, 33.24], [6.66, 8.61, 33.24], [5.22, 11.15, 32.33], [6.65, 1.0, 32.33], [8.09, 10.64, 31.43], [8.09, 7.6, 31.43], [5.94, 9.12, 30.55], [4.51, 1.01, 30.51], [6.68, 11.65, 29.59], [3.77, 10.64, 29.6], [8.09, 9.11, 28.73], [0.94, 11.12, 28.71], [5.18, 0.51, 27.87], [5.29, 9.58, 27.89], [3.28, 10.96, 26.79], [7.32, 11.15, 26.84], [0.74, 9.68, 26.06], [6.75, 8.45, 26.12], [8.1, 3.04, 39.31], [0.92, 5.07, 39.31], [2.41, 2.49, 38.62], [2.3, 11.69, 38.62], [0.23, 0.98, 37.81], [7.34, 5.08, 37.8], [0.95, 3.52, 36.81], [6.62, 2.55, 36.81], [2.35, 1.0, 35.93], [3.78, 3.03, 35.93], [8.09, 4.55, 35.04], [8.09, 1.51, 35.04], [5.94, 3.03, 34.14], [1.63, 3.03, 34.13], [3.78, 1.52, 33.24], [0.92, 0.49, 33.24], [8.09, 3.03, 32.33], [0.91, 5.06, 32.33], [2.36, 2.52, 31.43], [2.35, 11.65, 31.43], [0.18, 1.0, 30.5], [7.38, 5.05, 30.53], [0.94, 3.52, 29.56], [6.63, 2.53, 29.54], [2.34, 0.99, 28.73], [3.76, 3.04, 28.68], [8.04, 4.55, 27.86], [8.1, 1.48, 27.79], [5.97, 3.02, 26.67], [1.51, 3.16, 26.71], [3.58, 1.7, 26.29], [1.25, 0.31, 26.24], [2.36, 7.09, 39.31], [3.79, 9.12, 39.31], [5.27, 6.55, 38.62], [5.17, 3.57, 38.62], [3.1, 5.04, 37.81], [1.6, 9.14, 37.8], [3.82, 7.57, 36.81], [0.89, 6.61, 36.81], [5.22, 5.06, 35.93], [6.65, 7.09, 35.93], [2.35, 8.61, 35.04], [2.35, 5.57, 35.04], [0.2, 7.09, 34.14], [4.5, 7.09, 34.13], [6.65, 5.57, 33.24], [3.79, 4.55, 33.24], [2.35, 7.09, 32.33], [3.78, 9.12, 32.33], [5.22, 6.58, 31.43], [5.22, 3.54, 31.43], [3.07, 5.06, 30.53], [1.63, 9.11, 30.54], [3.78, 7.6, 29.64], [0.9, 6.58, 29.64], [5.22, 5.05, 28.72], [6.65, 7.08, 28.78], [2.32, 8.63, 27.86], [2.36, 5.57, 27.9], [0.27, 7.07, 26.91], [4.39, 7.15, 26.91], [6.56, 5.8, 26.19], [3.89, 4.57, 26.07]], "largest_force_eV_per_A": 0.117}, "notes_on_the_results": {"warnings": ["The joined cell has rearranged, moving an atom of Zn in ZnTe by 2.4 Å, and another search could end elsewhere.", "The crystals have begun to react or mix, and the values include that. These atoms have lost at least half of their shortest bonds to their own crystal, and are bonded to the other: 1 Te of ZnTe (from Zn to W)."]}, "run_times": ["structure search with the learned potential PET-MAD and D3 (168 atoms): 430 s on 16 vCPUs (AMD EPYC).", "r²SCAN+rVV10 potentials and edges of a bulk crystal in our DFT code (2 atoms): 4 s on 16 vCPUs (AMD EPYC).", "HSE06 band edges of a bulk crystal in our DFT code (2 atoms): 26 s on 16 vCPUs (Intel Xeon).", "r²SCAN+rVV10 relaxation of a slab in our DFT code, 5 runs (72 to 168 atoms): 47 to 2,258 s each on 16 vCPUs (AMD EPYC, Intel Xeon).", "r²SCAN+rVV10 single point of a slab in our DFT code, 2 runs (168 atoms): 283 to 419 s each on 60 vCPUs (AMD EPYC).", "r²SCAN+rVV10 single point of a slab in our DFT code, 3 runs (72 to 96 atoms): 91 to 382 s each on 16 vCPUs (AMD EPYC, Intel Xeon)."]}